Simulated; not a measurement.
{"formula": "Ni25Ge9", "space_group": "P-3", "property": "orbital make-up of the electronic states", "method": {"name": "r²SCAN, with Löwdin's projections of the states", "program": "our DFT code", "known_error": "In our tests on 61 crystals, our DFT code and VASP agreed within 0.05 eV on a centre and 1 point on a share nine times in ten, but another choice of orbitals often changes a share by 10 to 60% of itself, and typically moves a centre by 0.1 eV, or by 0.3 for an early metal's d and 0.7 for a metal's p."}, "notes": ["Our DFT code projects the states on free atoms' orbitals, made orthogonal by Löwdin's method, and our own script averages over energy, so counts and shares are approximate.", "A shell's centre is the mean energy of the middle 80% of its filled states, over all its element's atoms, and its marks are the means around their 10% and 90% points. Its count includes its share of the bonds, so a formally empty shell has one too.", "Energies are from the Fermi level, and states are counted down to −12 eV, or −17 for Ge 4s and Ge 4p. A shell may have gaps between its marks, so its centre is a mean and needn't be a level. Weight in a distant band can pull a mark far out, and the centre too.", "Densities of states are of both spins, and are converged to about 5%, except beside narrow peaks and in dips. Those at the Fermi level are averaged over about 0.1 eV, so beside a steep edge they take in its tail.", "The rest of the states lies in shells that aren't named, such as most elements' outer s, or in no orbital, as between the atoms. Most metals' empty p shells aren't projected on, so their neighbours' counts and shares take in part of that weight."], "structure": {"cell": {"a": 6.774, "c": 9.693}, "sites": [["Ni", "1a", 0, 0, 0], ["Ni", "2c", 0, 0, 0.253], ["Ni", "2d", "1/3", "2/3", 0.0987], ["Ni", "2d", "1/3", "2/3", 0.7356], ["Ni", "6g", 0.041, 0.3438, 0.5751], ["Ni", "6g", 0.0558, 0.6859, 0.9324], ["Ni", "6g", 0.0587, 0.3865, 0.3142], ["Ge", "1b", 0, 0, 0.5], ["Ge", "2d", "1/3", "2/3", 0.4714], ["Ge", "6g", 0.0085, 0.6691, 0.1777]], "relaxed_in": "r²SCAN", "starting_structure": "a guess, made by putting other elements into another crystal's structure, and relaxing or resizing it with learned potentials"}, "values": {"filled_shells": {"Ni 3d": {"electrons_per_atom": 8.9, "centre_eV": -1.92, "lower_mark_eV": -3.9, "upper_mark_eV": -0.6}, "Ge 4s": {"electrons_per_atom": 1.4, "centre_eV": -10.09, "lower_mark_eV": -11.6, "upper_mark_eV": -5.3}, "Ge 4p": {"electrons_per_atom": 3.2, "centre_eV": -4.73, "lower_mark_eV": -6.8, "upper_mark_eV": -1.9}}, "states_at_the_fermi_level_per_eV_per_atom": 0.63, "mean_states_per_eV_per_atom_in_ranges_from_the_fermi_level": {"−1.5 to 0 eV": 1.84, "−0.3 to 0 eV": 0.85, "0 to 0.3 eV": 0.55, "0 to 1.5 eV": 0.4}, "shares_at_the_fermi_level_percent": {"Ni 3d": 80, "Ge 4p": 12, "Ge 4s": 2, "the rest": 6}, "states_at_the_fermi_level_per_eV_per_atom_of_its_element": {"Ni 3d": 0.68, "Ge 4s": 0.041, "Ge 4p": 0.29}}, "ground_state": {"method": "r²SCAN", "program": "our DFT code", "energy_above_hull_meV_per_atom": 39, "magnetic_order": "none"}, "notes_on_the_results": {"notes": ["Within 1.5 eV of the Fermi level the density of states, per eV and atom and averaged over about 0.1 eV, is highest (2.52) at −1.25 eV. Within 1.5 eV of the Fermi level it is lowest (0.27) at +1.45 eV."]}, "run_times": {"this_property": ["Our DFT code, r²SCAN single point with density of states (34 atoms, 144 k-points, 847-point k-mesh for the density of states): 5.0 min on 16 vCPUs (Intel Xeon)."]}}